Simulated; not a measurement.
{"formula": "La3Pt8Ga", "space_group": "R3m", "property": "Bader charges", "method": {"name": "r²SCAN, with Bader's analysis of the density", "program": "our DFT code", "known_error": "In our tests on over 100 crystals, our DFT code's and VASP's mean charges of an element differed by 0.01 e in the median, and by about 0.3 e at most, in perchlorates, where our DFT code's match a calculation with all the electrons."}, "notes": ["Sites are numbered by element in the order of the structure's list, and are given only where an element's atoms differ by 0.05 e or more.", "A Bader charge is not an oxidation state: in a salt it's usually smaller, and in an alloy it also counts how the atoms share the space.", "Our own script averages the atoms' charges, and gives any maximum of the density on a bond between two like atoms of a non-metal or metalloid to those atoms.", "Electrons between the atoms, as in an electride, count as an atom's unless the density has a maximum there.", "The values leave out spin–orbit coupling."], "caution": "The crystal's structure or ground state is in some doubt; see the notes after the results.", "structure": {"cell": {"a": 5.515, "c": 26.873}, "sites": [["La", "3a", 0, 0, 0], ["La", "3a", 0, 0, 0.1315], ["La", "3a", 0, 0, 0.5248], ["Pt", "3a", 0, 0, 0.3197], ["Pt", "3a", 0, 0, 0.8212], ["Pt", "9b", 0.164, 0.836, 0.4054], ["Pt", "9b", 0.1685, 0.8315, 0.9036], ["Ga", "3a", 0, 0, 0.6631]], "relaxed_in": "r²SCAN", "starting_structure": "a guess, made by putting other elements into a known structure and scaling its cell"}, "values": {"mean_charges_e": {"La": 1.62, "Pt": -0.65, "Ga": 0.34}, "charges_of_unlike_sites_e": {"Pt1": -0.55, "Pt2": -0.67, "Pt3": -0.71, "Pt4": -0.62}, "mean_basin_volumes_Å3": {"La": 19.6, "Pt": 20.0, "Ga": 17.2}}, "ground_state": {"method": "r²SCAN", "program": "our DFT code", "energy_above_hull_meV_per_atom": 59, "magnetic_order": "none"}, "notes_on_the_results": {"notes": ["The remaining notes are on the crystal's structure and ground state.", "The crystal's relaxation moved far from the starting structure."]}, "run_times": {"this_property": ["Our DFT code, r²SCAN single point with Bader charges (12 atoms, 392 k-points): 1.7 min on 4 vCPUs (Intel Xeon)."]}}